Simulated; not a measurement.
{"series": "Adsorption of the monoaminosilanes on bare C54-TiSi₂(001)", "what_changes": "the amino group", "about": "These values are gathered from the members' own records, and the series may have further members that aren't given here. A pair of members is compared in the methods that have both. The methods disagree on it if two put it in opposite orders, each by more than any stated margin, and it's otherwise too close to tell if one is within that margin. Signs are counted likewise. A percentage is null where the mean size is within the margin. Agreement between methods doesn't show that they're right.", "quantities": [{"quantity": "adsorption energy, in eV", "methods_and_checks": ["Plane-wave PAW DFT, with one adsorbate in a periodic slab's cell. A learned potential proposed the poses, r²SCAN+rVV10 relaxed the best, and the other functionals took its lowest structure, which they relaxed again on metals and left as it was elsewhere, so another form may be lower in them. Each value is for the lowest structure found in which the adsorbate stays whole, counted from the clean slab and the free adsorbate, and is negative for binding. A member that reacted in every start, or in effect in its lowest structure, is missing. Reactions weren't searched for and no barrier was calculated, so a member with no remark on a lower product may be only metastable too. Members can also differ in their cell, as each one's coverage shows, and unlike surfaces in their slab's thickness and in how fully they're ended."], "members": [{"member": "SiH3(NMe2)", "note": "0.6 per nm²; N bonded to the surface's Ti at 2.21 Å; counted from a metastable form of the clean slab; its class is unchecked against measurements; its own record has a doubt", "r²SCAN+rVV10": -1.71, "rev-vdW-DF2": -1.64, "optB88-vdW": -1.7}, {"member": "SiH3(NEt2)", "note": "0.6 per nm²; N bonded to the surface's Ti at 2.15 Å, with 1 Si–Si and 3 Si–Ti bonds of the slab opened; counted from a metastable form of the clean slab; its class is unchecked against measurements", "r²SCAN+rVV10": -1.63, "rev-vdW-DF2": -1.47}, {"member": "SiH3(NiPr2)", "note": "0.6 per nm²; Si bonded to the surface's Ti at 2.62 Å, with 2 Si–Si and 2 Si–Ti bonds of the slab opened; counted from a metastable form of the clean slab; its class is unchecked against measurements", "r²SCAN+rVV10": -1.54, "rev-vdW-DF2": -1.45, "optB88-vdW": -1.58}, {"member": "SiH3(NSi2H6)", "note": "0.6 per nm²; Si bonded to the surface's Ti at 2.63 Å, with 2 Si–Si and 2 Si–Ti bonds of the slab opened; counted from a metastable form of the clean slab; the search also met a lower product of a reaction, at -2.13 eV in r²SCAN+rVV10; its class is unchecked against measurements", "r²SCAN+rVV10": -1.73, "rev-vdW-DF2": -1.64}], "agreement": {"margin": 0.05, "all methods": {"on_each_member's_sign": {"agree": 4, "disagree": 0}, "on_each_pair's_order": {"agree": 4, "disagree": 0, "too_close_to_tell": 2}}, "rev-vdW-DF2 against r²SCAN+rVV10": {"on_each_member's_sign": {"agree": 4, "disagree": 0}, "on_each_pair's_order": {"agree": 4, "disagree": 0, "too_close_to_tell": 2}, "mean_difference": 0.103, "mean_absolute_difference_as_percent_of_the_mean_size": 6.2, "mean_absolute_difference_in_changes_between_members_as_percent_of_their_mean_size": 41.5}, "optB88-vdW against r²SCAN+rVV10": {"on_each_member's_sign": {"agree": 2, "disagree": 0}, "on_each_pair's_order": {"agree": 1, "disagree": 0}, "mean_difference": -0.015, "mean_absolute_difference_as_percent_of_the_mean_size": 1.5, "mean_absolute_difference_in_changes_between_members_as_percent_of_their_mean_size": 29.4}}}]}